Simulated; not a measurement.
{"formula": "FrRb2Au3P2", "space_group": "R-3m", "property": "Bader charges", "method": {"name": "r²SCAN+rVV10, with Bader's analysis of the density", "program": "our DFT code", "known_error": "In our tests on over 100 crystals, our DFT code's and VASP's mean charges of an element differed by 0.01 e in the median, and by about 0.3 e at most, in perchlorates, where our DFT code's match a calculation with all the electrons."}, "notes": ["A Bader charge is not an oxidation state: in a salt it's usually smaller, and in an alloy it also counts how the atoms share the space.", "Our own script averages the atoms' charges, and gives any maximum of the density on a bond between two like atoms of a non-metal or metalloid to those atoms.", "The values leave out spin–orbit coupling.", "The remaining notes are on the crystal's structure and ground state.", "Nearly all the compounds of Fr from which the hull is built are copies of like elements' compounds, so a missing competing phase is likelier than usual.", "The gap in r²SCAN+rVV10 is typically 20 to 30% too narrow, by our tests."], "structure": {"cell": {"a": 6.32, "c": 20.272}, "sites": [["Fr", "3a", 0, 0, 0], ["Rb", "6c", 0, 0, 0.4123], ["Au", "9d", 0.5, 0, 0.5], ["P", "6c", 0, 0, 0.2435]], "relaxed_in": "r²SCAN+rVV10", "starting_structure": "a guess, made by putting other elements into another crystal's structure, with its cell estimated from like compounds, by learned potentials and a fit to DFT's volumes"}, "values": {"mean_charges_e": {"Fr": 0.76, "Rb": 0.77, "Au": -0.37, "P": -0.6}, "mean_basin_volumes_Å3": {"Fr": 40.9, "Rb": 26.7, "Au": 27.0, "P": 29.2}}, "ground_state": {"method": "r²SCAN+rVV10", "program": "our DFT code", "energy_above_hull_meV_per_atom": 0, "magnetic_order": "none"}, "run_times": {"this_property": ["Our DFT code, r²SCAN+rVV10 single point with Bader charges (8 atoms, 196 k-points): 56 s on 4 vCPUs (Intel Xeon)."]}}